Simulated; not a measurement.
{"material": "F-43m BeSe(110) on F-43m AlAs(110)", "family": "junctions of semiconductors and insulators", "design": {"substrate": "AlAs", "film": "BeSe", "fit": 1}, "method": "One abrupt interface between two stoichiometric slabs in vacuum, at 0 K, with the film strained to the substrate. Indices are on the axes of each space group's standard setting. Each crystal was relaxed beforehand in r²SCAN+rVV10 in VASP. The learned potential PET-MAD ranked its faces and endings, and with D3 chose the arrangement, and but for magnetic metals and some other magnets set the film's thinning and inner displacements and each slab's far face, which DFT holds as they are. r²SCAN+rVV10 in our DFT code (PAW, 480 eV, dipole correction) relaxed up to 6 Å on each side of the interface, and the same atoms of each slab alone, for up to three pairs of endings. The values are those of the pair with the highest work of separation less the cost of its two cuts, which is the potential's less what the bare slabs gain in DFT. Band edges are those of the unstrained bulk crystals in HSE06, plus any spin–orbit shift from r²SCAN in VASP, lined up by the atoms' potentials in each slab's middle, and followed to the interface along any field there.", "check_against_measurements": {"summary": "The valence offsets were compared with published measurements on 103 pairs, whatever face was measured, and the conduction offsets on 40, many of them derived from measured gaps. They were 0.91 and 0.93 eV off (root mean square). Half of the valence offsets were within 0.38 eV, but 19 missed by over 1 eV, and the worst by 3.9 eV. Sorted afterwards, those with a face that is said to be made neutral by a partly filled plane, or with a warning of a field, did no better than predicting no change, and those with a gap of over 6 eV were about 1.2 eV off. The work and the dipole are unchecked. About a fifth of the library was added after this comparison: most of its magnets, ordered alloys and semimetals, every crystal of over 24 atoms, and those with Pr, Nd or a noble gas.", "properties": {"valence offset": {"bar": "missed, with a mean error in a change of 0.92 eV, against a bar of 0.35 and 1.76 for predicting no change", "least_change_taken_as_resolved": "0.95 eV"}, "conduction offset": {"bar": "missed, with a mean error in a change of 0.70 eV, against a bar of 0.35 and 1.42 for predicting no change", "least_change_taken_as_resolved": "0.95 eV"}}}, "known_limit": "Our DFT code often warns that a k-mesh, which is shifted off Γ, lacks the crystal's symmetry. For 107 bulk crystals with that warning, the HSE06 gaps were within 0.1 eV of VASP's. Its effect on the slabs is untested.", "warnings": ["Nothing tests how far the two crystals would react in time, or whether this interface could be grown. Other faces, endings or oxygen contents can give very different values."], "substrate": {"formula": "AlAs", "space_group": "F-43m", "lattice_lengths_A": [5.667, 5.667, 5.667], "face": "(110)", "cells_in_the_ending": 1, "outer_planes_before_relaxing": "AlAs, AlAs at 2.0 Å", "on_the_relaxed_bare_face": "each element's outermost atom lies at a depth of 0.0 Å for As and 0.7 Å for Al", "hse06_gap_eV": 1.98, "r2scan_rvv10_gap_without_spin_orbit_coupling_eV": 1.76, "spin_orbit_coupling_included": true, "bare_ionisation_energy_eV": 5.74, "bare_electron_affinity_eV": 3.76}, "film": {"formula": "BeSe", "space_group": "F-43m", "lattice_lengths_A": [5.156, 5.156, 5.156], "face": "(110)", "cells_in_the_ending": 1, "outer_planes_before_relaxing": "BeSe, BeSe at 1.8 Å", "on_the_relaxed_bare_face": "each element's outermost atom lies at a depth of 0.0 Å for Se and 0.6 Å for Be", "note": "The lattice lengths are the unstrained crystal's, and the bare levels the strained film's.", "hse06_gap_eV": 3.34, "r2scan_rvv10_gap_without_spin_orbit_coupling_eV": 3.06, "spin_orbit_coupling_included": true, "bare_ionisation_energy_eV": 6.19, "bare_electron_affinity_eV": 2.85}, "fit": "4 cells of BeSe(110) on 3 of AlAs(110), with [1-10] along [1-1-2], in 68.1 Å² and 134 atoms; the film is strained by −4.8% and −4.8% in the plane and +2.9% along its normal", "values": {"valence_offset_eV": -0.6, "conduction_offset_eV": 0.75, "work_of_separation_J_per_m2": 0.18, "shortest_distance_across_A": 2.25, "interface_dipole_eV": -0.16, "alignment": "straddling (type I), with the lower conduction edge in AlAs and the higher valence edge in AlAs"}, "standard_errors": {}, "definitions": {"valence_offset_eV": "The film's valence edge less the substrate's.", "conduction_offset_eV": "The film's conduction edge less the substrate's.", "work_of_separation_J_per_m2": "The energy to part the interface into two relaxed slabs, with the film still strained.", "shortest_distance_across_A": "The shortest distance between an atom of the substrate and one of the film.", "interface_dipole_eV": "How far joining raises the film's levels against the substrate's, from where a common vacuum level puts them."}, "search": ["the learned potential PET-MAD, with D3's dispersion, relaxed 32 placings, and has a work of separation of 0.23 J/m² for this one", "AlAs ends, before relaxing and in one cell of its face, in AlAs, AlAs at 2.0 Å", "BeSe ends, before relaxing and in one cell of its face, in BeSe, BeSe at 1.8 Å"], "other_endings": [], "bonding": "shortest distance across 2.25 Å (Be–As, the film's atom first); contacts within 1.17 times their covalent radii and 0.7 Å of both atoms' shortest: Be–As 2.9 per nm² at 2.25–2.27 Å, Be–Al 1.5 per nm² at 2.32 Å, Se–As 1.5 per nm² at 2.47 Å, Se–Al 4.4 per nm² at 2.48–2.78 Å", "structure": {"cell_A": [[4.007, 5.667, 0.0], [-8.015, 5.667, 0.0], [0.0, 0.0, 50.4]], "symbols": "Al As Al As Al As Al As Al As Al As Al As Al As Al As Al As Al As Al As Al As Al As Al As Al As Al As Al As Al As Al As Al As Al As Al As Al As Al As Al As Al As Be Se Be Se Be Se Be Se Be Se Be Se Be Se Be Se Be Se Be Se Be Se Be Se Be Se Be Se Be Se Be Se Be Se Be Se Be Se Be Se Be Se Be Se Be Se Be Se Be Se Be Se Be Se Be Se Be Se Be Se Be Se Be Se Be Se Be Se Be Se Be Se Be Se Be Se Be Se Be Se", "substrate_atoms": 54, "positions_from_the_learned_potential_A": [[-4.01, 5.24, 8.21], [-2.01, 9.75, 7.53], [-2.0, 8.52, 9.65], [-4.01, 7.09, 9.76], [-4.01, 5.65, 11.77], [-2.0, 9.89, 11.73], [-2.0, 8.5, 13.75], [-4.01, 7.08, 13.75], [-4.01, 5.67, 15.75], [-6.01, 4.25, 15.75], [-2.0, 8.5, 17.76], [-4.01, 7.08, 17.76], [-4.0, 5.67, 19.76], [-2.02, 9.93, 19.73], [-2.09, 8.54, 21.74], [-3.94, 6.94, 21.87], [-3.85, 5.3, 23.83], [-2.19, 10.0, 23.7], [-4.01, 10.91, 8.21], [2.0, 4.08, 7.53], [2.0, 2.85, 9.65], [-0.0, 1.43, 9.76], [-4.01, 11.32, 11.77], [2.0, 4.22, 11.73], [2.0, 2.83, 13.75], [0.0, 1.42, 13.75], [0.0, 0.0, 15.75], [2.0, 4.25, 15.75], [2.0, 2.83, 17.76], [0.0, 1.42, 17.76], [-4.02, 11.29, 19.71], [2.0, 4.21, 19.81], [-5.96, 8.27, 21.72], [-0.06, 1.42, 21.66], [3.9, 5.7, 23.62], [1.89, 4.33, 23.42], [-0.0, 5.24, 8.21], [-2.01, 4.08, 7.53], [-2.0, 2.85, 9.65], [-0.0, 7.09, 9.76], [0.0, 5.65, 11.77], [-2.0, 4.22, 11.73], [-2.0, 2.83, 13.75], [-0.0, 7.08, 13.75], [-0.0, 5.67, 15.75], [-2.0, 4.25, 15.75], [-2.0, 2.83, 17.76], [0.0, 7.08, 17.76], [0.01, 5.7, 19.78], [-1.98, 4.29, 19.72], [-1.97, 2.9, 21.71], [-0.03, 7.24, 21.69], [-0.02, 5.96, 23.76], [-1.72, 4.17, 23.72], [-7.41, 5.91, 42.28], [-3.57, 9.57, 42.87], [-2.72, 8.97, 40.91], [-0.66, 1.13, 40.8], [0.31, 0.45, 38.94], [-3.66, 9.63, 38.97], [-2.71, 8.95, 37.09], [-0.66, 1.13, 37.09], [0.3, 0.45, 35.22], [-3.66, 9.63, 35.22], [-2.71, 8.95, 33.34], [-0.66, 1.13, 33.34], [0.3, 0.45, 31.46], [-3.66, 9.63, 31.46], [-2.72, 8.96, 29.56], [-0.69, 1.13, 29.58], [0.2, 0.45, 27.68], [-3.62, 9.64, 27.61], [-2.47, 9.04, 25.72], [-0.75, 1.11, 25.75], [-3.4, 3.07, 42.28], [0.44, 6.73, 42.87], [1.29, 6.13, 40.91], [-4.67, 3.97, 40.8], [-3.7, 3.28, 38.94], [0.35, 6.79, 38.97], [1.3, 6.12, 37.09], [-4.67, 3.96, 37.09], [-3.71, 3.29, 35.22], [0.34, 6.8, 35.22], [1.3, 6.12, 33.34], [-4.67, 3.96, 33.34], [-3.71, 3.29, 31.46], [0.34, 6.8, 31.46], [1.28, 6.1, 29.62], [-4.67, 3.97, 29.66], [-3.56, 3.24, 27.94], [0.32, 6.77, 27.77], [1.12, 6.13, 25.82], [-4.43, 3.86, 26.12], [-5.41, 8.74, 42.28], [-5.57, 6.73, 42.87], [-4.72, 6.13, 40.91], [1.34, 3.97, 40.8], [2.31, 3.28, 38.94], [-5.66, 6.79, 38.97], [-4.71, 6.12, 37.09], [1.34, 3.96, 37.09], [2.3, 3.29, 35.22], [-5.67, 6.8, 35.22], [-4.71, 6.12, 33.34], [1.34, 3.96, 33.34], [2.3, 3.29, 31.46], [-5.67, 6.8, 31.46], [-4.72, 6.12, 29.65], [1.39, 3.96, 29.58], [-5.65, 8.97, 27.69], [-5.78, 6.84, 27.83], [-4.45, 5.92, 26.53], [1.29, 3.9, 25.77], [-1.4, 5.91, 42.28], [-1.56, 3.9, 42.87], [-0.71, 3.3, 40.91], [-2.66, 6.8, 40.8], [-1.7, 6.12, 38.94], [-1.65, 3.96, 38.97], [-0.7, 3.29, 37.09], [-2.66, 6.8, 37.09], [-1.71, 6.12, 35.22], [-1.66, 3.96, 35.22], [-0.7, 3.29, 33.34], [-2.66, 6.8, 33.34], [-1.71, 6.12, 31.46], [-1.66, 3.96, 31.46], [-0.65, 3.29, 29.6], [-2.68, 6.8, 29.56], [-1.74, 6.11, 27.68], [-1.55, 3.95, 27.69], [-0.86, 3.3, 25.62], [-2.75, 6.86, 25.71]], "relaxed_positions_A": [[-4.01, 5.24, 8.21], [-2.01, 9.75, 7.53], [-2.0, 8.52, 9.65], [-4.01, 7.09, 9.76], [-4.01, 5.65, 11.77], [-2.0, 9.89, 11.73], [-2.0, 8.5, 13.75], [-4.01, 7.08, 13.75], [-4.01, 5.67, 15.75], [-6.01, 4.25, 15.75], [-2.0, 8.5, 17.76], [-4.01, 7.08, 17.76], [-4.0, 5.66, 19.77], [-2.02, 9.93, 19.73], [-2.09, 8.54, 21.74], [-3.95, 6.93, 21.88], [-3.84, 5.3, 23.82], [-2.19, 10.01, 23.71], [-4.01, 10.91, 8.21], [2.0, 4.08, 7.53], [2.0, 2.85, 9.65], [-0.0, 1.43, 9.76], [-4.01, 11.32, 11.77], [2.0, 4.22, 11.73], [2.0, 2.83, 13.75], [0.0, 1.42, 13.75], [0.0, 0.0, 15.75], [2.0, 4.25, 15.75], [2.0, 2.83, 17.76], [0.0, 1.42, 17.76], [-4.02, 11.29, 19.71], [1.99, 4.21, 19.82], [-5.97, 8.28, 21.72], [-0.06, 1.42, 21.65], [3.89, 5.71, 23.62], [1.89, 4.34, 23.43], [-0.0, 5.24, 8.21], [-2.01, 4.08, 7.53], [-2.0, 2.85, 9.65], [-0.0, 7.09, 9.76], [0.0, 5.65, 11.77], [-2.0, 4.22, 11.73], [-2.0, 2.83, 13.75], [0.0, 7.08, 13.75], [0.0, 5.67, 15.75], [-2.0, 4.25, 15.75], [-2.0, 2.83, 17.76], [0.0, 7.08, 17.76], [0.0, 5.71, 19.78], [-1.99, 4.29, 19.72], [-1.98, 2.91, 21.71], [-0.02, 7.24, 21.68], [-0.02, 6.01, 23.79], [-1.72, 4.17, 23.74], [-7.41, 5.9, 42.32], [-3.56, 9.56, 42.91], [-2.71, 8.96, 40.94], [-0.65, 1.13, 40.83], [0.31, 0.45, 38.97], [-3.65, 9.62, 39.01], [-2.7, 8.95, 37.13], [-0.66, 1.13, 37.13], [0.3, 0.45, 35.25], [-3.66, 9.63, 35.25], [-2.7, 8.95, 33.37], [-0.66, 1.13, 33.37], [0.3, 0.45, 31.5], [-3.66, 9.63, 31.5], [-2.72, 8.96, 29.58], [-0.68, 1.13, 29.61], [0.21, 0.45, 27.69], [-3.63, 9.65, 27.64], [-2.49, 9.05, 25.74], [-0.75, 1.11, 25.76], [-3.4, 3.07, 42.32], [0.44, 6.73, 42.91], [1.29, 6.13, 40.94], [-4.66, 3.97, 40.83], [-3.7, 3.28, 38.97], [0.36, 6.79, 39.01], [1.3, 6.12, 37.13], [-4.66, 3.96, 37.13], [-3.7, 3.28, 35.25], [0.35, 6.8, 35.25], [1.3, 6.12, 33.37], [-4.66, 3.96, 33.37], [-3.7, 3.28, 31.5], [0.35, 6.8, 31.5], [1.29, 6.1, 29.64], [-4.67, 3.96, 29.68], [-3.57, 3.23, 27.95], [0.33, 6.76, 27.79], [1.11, 6.16, 25.82], [-4.44, 3.86, 26.13], [-5.4, 8.74, 42.32], [-5.57, 6.73, 42.91], [-4.72, 6.13, 40.94], [1.35, 3.97, 40.83], [2.31, 3.28, 38.97], [-5.66, 6.79, 39.01], [-4.71, 6.12, 37.13], [1.35, 3.96, 37.13], [2.31, 3.28, 35.25], [-5.66, 6.8, 35.25], [-4.71, 6.12, 33.37], [1.35, 3.96, 33.37], [2.31, 3.28, 31.5], [-5.66, 6.8, 31.5], [-4.72, 6.12, 29.67], [1.39, 3.96, 29.61], [-5.65, 8.97, 27.7], [-5.76, 6.83, 27.85], [-4.45, 5.92, 26.52], [1.3, 3.9, 25.78], [-1.39, 5.9, 42.32], [-1.56, 3.9, 42.91], [-0.71, 3.3, 40.94], [-2.66, 6.8, 40.83], [-1.69, 6.11, 38.97], [-1.65, 3.96, 39.01], [-0.7, 3.28, 37.13], [-2.66, 6.8, 37.13], [-1.7, 6.12, 35.25], [-1.66, 3.96, 35.25], [-0.7, 3.28, 33.37], [-2.66, 6.8, 33.37], [-1.7, 6.12, 31.5], [-1.66, 3.96, 31.5], [-0.66, 3.29, 29.62], [-2.67, 6.8, 29.59], [-1.73, 6.11, 27.69], [-1.56, 3.95, 27.72], [-0.85, 3.3, 25.63], [-2.75, 6.86, 25.71]], "largest_force_eV_per_A": 0.049}, "notes_on_the_results": {"warnings": ["In the slab of BeSe, the elements' potentials have shifted from the bulk's by amounts that differ by 0.26 eV, and their mean places its edges."]}, "run_times": ["structure search with the learned potential PET-MAD and D3 (134 atoms): 257 s on 16 vCPUs (AMD EPYC).", "r²SCAN+rVV10 potentials and edges of a bulk crystal in our DFT code, 2 runs (2 atoms): 4 to 5 s each on 16 vCPUs (AMD EPYC, Intel Xeon).", "HSE06 band edges of a bulk crystal in our DFT code, 2 runs (2 atoms): 6 to 9 s each on 16 vCPUs (AMD EPYC).", "r²SCAN+rVV10 relaxation of a slab in our DFT code, 3 runs (54 to 134 atoms): 30 to 191 s each on 16 vCPUs (Intel Xeon).", "r²SCAN+rVV10 single point of a slab in our DFT code, 3 runs (54 to 134 atoms): 39 to 216 s each on 16 vCPUs (AMD EPYC, Intel Xeon)."]}